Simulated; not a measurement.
{"formula": "La2LuRhO6", "space_group": "P2_1/c", "property": "effective masses", "method": {"name": "r²SCAN without spin–orbit coupling or phonons, as the bare bands' conductivity masses, averaged over each edge's carriers at 300 K", "program": "The DFT code and BoltzTraP2 26.3.1", "known_error": "We have no test on the edges of a gap that may lie between d levels, whose masses depend strongly on the functional."}, "notes": ["A carrier's mass is the harmonic mean over directions.", "The distance to the next band is the least at one k-point, among the states within 0.1 eV of the edge.", "r²SCAN puts lutetium's filled 4f level too high, so it may form the valence top here or mix into it, where a real crystal's doesn't.", "Coordinates of k are in the reciprocal axes of the conventional cell.", "The remaining notes are on the crystal's structure and ground state.", "In our tests on compounds of Rh, Ir, Pd, Pt or Au with oxygen or a halogen, the gap in r²SCAN was typically 30 to 50% narrower than HSE06's, which may itself be too wide."], "caution": "Some of these results are doubtful; see the notes after them.", "structure": {"cell": {"a": 5.683, "b": 5.847, "c": 9.839, "beta": 124.5}, "sites": [["La", "4e", 0.2653, 0.0516, 0.751], ["Lu", "2a", 0, 0, 0], ["Rh", "2d", 0.5, 0, 0.5], ["O", "4e", 0.1564, 0.0334, 0.2579], ["O", "4e", 0.2615, 0.6983, 0.0531], ["O", "4e", 0.3597, 0.2088, 0.0529]], "relaxed_in": "r²SCAN", "starting_structure": "a guess, made by putting other elements into another crystal's structure, and relaxing or resizing it with learned potentials"}, "values": {"electron_mass_mₑ": 1.3, "electron_masses_by_direction_mₑ": {"at 2° from the normal to the ab plane": 0.78, "at 2° from a": 2.0, "along b": 2.0}, "electron_density_of_states_mass_mₑ": 1.6, "effective_density_of_conduction_states_at_300_K_per_cm3": 5.1e+19, "conduction_bottom_at": "Γ", "distance_to_the_next_conduction_band_eV": 0.0, "hole_mass_mₑ": 2.9, "hole_masses_by_direction_mₑ": {"at 2° from the normal to the ab plane": 2.5, "along b": 2.9, "at 2° from a": 3.7}, "hole_density_of_states_mass_mₑ": 2.7, "effective_density_of_valence_states_at_300_K_per_cm3": 1.1e+20, "valence_top_at": "zone-boundary point k = (0.5, 0, 0)", "distance_to_the_next_valence_band_eV": 0.0}, "ground_state": {"method": "r²SCAN", "program": "dft", "energy_above_hull_meV_per_atom": 12, "magnetic_order": "none"}, "notes_on_the_results": {"notes": ["The gap of these bands, 2.13 eV, is well under HSE06's with spin–orbit coupling, 3.69, but HSE06 can overstate the gaps of such compounds, so either may be the nearer."]}, "run_times": {"this_property": ["r²SCAN single point with band energies, 5 runs (20 atoms, 36 k-points): from 18 s (bands at 63 k-points) to 45 s (bands at 320 k-points) on 16 vCPUs (Intel Xeon), summing to 2.8 min.", "BoltzTraP2, band interpolation and Boltzmann transport (20 atoms, 10 bands, 584 irreducible k-points): 6 s on 4 vCPUs (AMD EPYC).", "Together these used 45 vCPU-minutes."]}}